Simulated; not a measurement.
{"material": "Cmc2₁ Cs₂S₃(010) on I-42d CaGeN₂(001)", "family": "junctions of semiconductors and insulators", "design": {"substrate": "CaGeN2", "film": "Cs2S3", "fit": 1}, "method": "One abrupt interface between two stoichiometric slabs in vacuum, at 0 K, with the film strained to the substrate. Indices are on the axes of each space group's standard setting. Each crystal was relaxed beforehand in r²SCAN+rVV10 in VASP. The learned potential PET-MAD ranked its faces and endings, and with D3 chose the arrangement, and but for magnetic metals and some other magnets set the film's thinning and inner displacements and each slab's far face, which DFT holds as they are. r²SCAN+rVV10 in our DFT code (PAW, 480 eV, dipole correction) relaxed up to 6 Å on each side of the interface, and the same atoms of each slab alone, for up to three pairs of endings. The values are those of the pair with the highest work of separation less the cost of its two cuts, which is the potential's less what the bare slabs gain in DFT. Band edges are those of the unstrained bulk crystals in HSE06, plus any spin–orbit shift from r²SCAN in VASP, lined up by the atoms' potentials in each slab's middle, and followed to the interface along any field there.", "check_against_measurements": {"summary": "The valence offsets were compared with published measurements on 103 pairs, whatever face was measured, and the conduction offsets on 40, many of them derived from measured gaps. They were 0.91 and 0.93 eV off (root mean square). Half of the valence offsets were within 0.38 eV, but 19 missed by over 1 eV, and the worst by 3.9 eV. Sorted afterwards, those with a face that is said to be made neutral by a partly filled plane, or with a warning of a field, did no better than predicting no change, and those with a gap of over 6 eV were about 1.2 eV off. The work and the dipole are unchecked. About a fifth of the library was added after this comparison: most of its magnets, ordered alloys and semimetals, every crystal of over 24 atoms, and those with Pr, Nd or a noble gas.", "properties": {"valence offset": {"bar": "missed, with a mean error in a change of 0.92 eV, against a bar of 0.35 and 1.76 for predicting no change", "least_change_taken_as_resolved": "0.95 eV"}, "conduction offset": {"bar": "missed, with a mean error in a change of 0.70 eV, against a bar of 0.35 and 1.42 for predicting no change", "least_change_taken_as_resolved": "0.95 eV"}}}, "warnings": ["Nothing tests how far the two crystals would react in time, or whether this interface could be grown. Other faces, endings or oxygen contents can give very different values."], "caution": "Some of these results are doubtful; see the notes after them.", "substrate": {"formula": "CaGeN2", "space_group": "I-42d", "lattice_lengths_A": [5.435, 5.435, 7.067], "face": "(001)", "cells_in_the_ending": 1, "outer_planes_before_relaxing": "N, CaGe at 0.9 Å, N₂ at 1.8 Å, CaGe at 2.7 Å (the cut goes through a plane of N₂, and leaves it partly filled, with N)", "on_the_relaxed_bare_face": "each element's outermost atom lies at a depth of 0.0 Å for N, 0.4 Å for Ca and 0.7 Å for Ge", "hse06_gap_eV": 4.01, "r2scan_rvv10_gap_without_spin_orbit_coupling_eV": 3.28, "spin_orbit_coupling_included": true, "bare_ionisation_energy_eV": 5.29, "bare_electron_affinity_eV": 1.28}, "film": {"formula": "Cs2S3", "space_group": "Cmc2_1", "lattice_lengths_A": [7.67, 10.953, 7.985], "face": "(010)", "cells_in_the_ending": 1, "outer_planes_before_relaxing": "Cs, Cs at 0.4 Å, S₂ at 1.1 Å, S at 1.5 Å", "on_the_relaxed_bare_face": "each element's outermost atom lies at a depth of 0.0 Å for Cs and 0.9 Å for S", "note": "The lattice lengths are the unstrained crystal's, and the bare levels the strained film's.", "hse06_gap_eV": 2.42, "r2scan_rvv10_gap_without_spin_orbit_coupling_eV": 1.62, "spin_orbit_coupling_included": true, "bare_ionisation_energy_eV": 3.28, "bare_electron_affinity_eV": 0.86}, "fit": "1 cell of Cs₂S₃(010) on 2 of CaGeN₂(001), with [100] along [1-10], in 59.1 Å² and 128 atoms; the film is strained by +0.2% and −3.7% in the plane and +1.3% along its normal", "values": {"valence_offset_eV": -0.19, "conduction_offset_eV": -1.78, "work_of_separation_J_per_m2": 0.62, "shortest_distance_across_A": 2.5, "interface_dipole_eV": -2.2, "alignment": "staggered (type II), with the lower conduction edge in Cs₂S₃ and the higher valence edge in CaGeN₂"}, "standard_errors": {}, "definitions": {"valence_offset_eV": "The film's valence edge less the substrate's.", "conduction_offset_eV": "The film's conduction edge less the substrate's.", "work_of_separation_J_per_m2": "The energy to part the interface into two relaxed slabs, with the film still strained.", "shortest_distance_across_A": "The shortest distance between an atom of the substrate and one of the film.", "interface_dipole_eV": "How far joining raises the film's levels against the substrate's, from where a common vacuum level puts them."}, "search": ["the learned potential PET-MAD, with D3's dispersion, relaxed 64 placings, and has a work of separation of 0.67 J/m² for this one", "CaGeN₂ ends, before relaxing and in one cell of its face, in N, CaGe at 0.9 Å, N₂ at 1.8 Å, CaGe at 2.7 Å (the cut goes through a plane of N₂, and leaves it partly filled, with N)", "Cs₂S₃ ends, before relaxing and in one cell of its face, in Cs, Cs at 0.4 Å, S₂ at 1.1 Å, S at 1.5 Å"], "other_endings": [], "bonding": "shortest distance across 2.50 Å (S–Ge, the film's atom first); contacts within 1.17 times their covalent radii and 0.7 Å of both atoms' shortest: S–Ge 1.7 per nm² at 2.50 Å, S–Ca 1.7 per nm² at 2.93 Å, Cs–N 5.1 per nm² at 3.06–3.47 Å, Cs–Ge 1.7 per nm² at 3.58 Å, Cs–Ca 3.4 per nm² at 3.60–3.61 Å", "structure": {"cell_A": [[5.435, 5.435, 0.0], [-5.435, 5.435, 0.0], [0.0, 0.0, 56.0]], "symbols": "N Ca Ge N N Ca Ge N N Ca Ge N N Ca Ge N N Ca Ge N N Ca Ge N N Ca Ge N N Ca Ge N N Ca Ge N N Ca Ge N N Ca Ge N N Ca Ge N N Ca Ge N N Ca Ge N N Ca Ge N N Ca Ge N N Ca Ge N N Ca Ge N N Ca Ge N N Ca Ge N N Ca Ge N N Ca Ge N Cs Cs S S S S S S Cs Cs Cs Cs S S S S S S Cs Cs Cs Cs S S S S S S Cs Cs Cs Cs S S S S S S Cs Cs", "substrate_atoms": 88, "positions_from_the_learned_potential_A": [[0.78, 1.96, 7.41], [-2.64, 8.17, 7.8], [0.26, 5.88, 8.08], [-1.35, 6.32, 8.89], [1.36, 4.58, 8.8], [0.1, 2.78, 9.73], [2.73, 5.41, 9.75], [3.63, 4.01, 10.57], [-3.62, 6.72, 10.71], [-0.02, 5.44, 11.54], [-2.71, 8.12, 11.53], [1.35, 3.63, 12.38], [-1.37, 7.22, 12.45], [2.72, 5.44, 13.29], [0.0, 2.72, 13.29], [0.93, 1.36, 14.18], [-0.93, 9.51, 14.18], [-2.72, 8.15, 15.06], [0.0, 5.44, 15.06], [-1.36, 6.36, 15.94], [1.36, 4.51, 15.94], [0.0, 2.72, 16.83], [2.72, 5.44, 16.83], [3.65, 4.08, 17.71], [-3.65, 6.79, 17.71], [-0.0, 5.44, 18.59], [-2.72, 8.15, 18.59], [1.36, 3.65, 19.48], [-1.36, 7.22, 19.48], [2.72, 5.44, 20.36], [0.0, 2.72, 20.36], [0.9, 1.4, 21.33], [-0.95, 9.55, 21.13], [2.77, 2.77, 22.11], [-0.05, 5.44, 22.14], [-1.48, 6.36, 22.89], [1.25, 4.53, 23.16], [0.12, 2.52, 23.76], [2.72, 5.35, 23.96], [3.62, 3.97, 24.8], [-3.64, 6.71, 24.94], [5.24, 5.54, 26.05], [-2.36, 7.85, 25.74], [-0.85, 7.03, 26.17], [0.78, 7.4, 7.41], [-2.64, 2.73, 7.8], [0.26, 0.45, 8.08], [4.09, 6.32, 8.89], [-4.08, 4.58, 8.8], [0.1, 8.22, 9.73], [-2.7, 5.41, 9.75], [-1.8, 4.01, 10.57], [1.81, 6.72, 10.71], [5.41, 5.44, 11.54], [2.73, 8.12, 11.53], [1.35, 9.07, 12.38], [-1.37, 1.78, 12.45], [-2.72, 5.44, 13.29], [0.0, 8.15, 13.29], [0.93, 6.79, 14.18], [-0.93, 4.08, 14.18], [2.72, 8.15, 15.06], [0.0, 0.0, 15.06], [4.08, 6.36, 15.94], [-4.08, 4.51, 15.94], [-0.0, 8.15, 16.83], [-2.72, 5.44, 16.83], [-1.79, 4.08, 17.71], [1.79, 6.79, 17.71], [0.0, 0.0, 18.59], [2.72, 8.15, 18.59], [1.36, 9.08, 19.48], [-1.36, 1.79, 19.48], [-2.72, 5.44, 20.36], [-0.0, 8.15, 20.36], [0.91, 6.79, 21.27], [-0.92, 4.09, 21.2], [-2.73, 2.75, 22.16], [5.39, 5.39, 22.12], [3.98, 6.29, 22.95], [-4.17, 4.49, 23.02], [0.04, 7.99, 24.1], [-2.8, 5.44, 23.86], [-1.84, 4.01, 24.49], [1.94, 6.74, 24.96], [0.07, 5.06, 25.61], [-2.21, 2.51, 25.45], [-0.7, 2.28, 26.31], [0.18, 2.65, 48.59], [-0.92, 9.14, 48.39], [2.34, 8.29, 47.68], [-0.03, 5.92, 47.65], [1.98, 6.28, 47.25], [-3.47, 6.3, 46.24], [-0.06, 0.48, 45.84], [2.34, 2.88, 45.81], [-1.02, 3.82, 45.05], [0.33, 7.94, 44.74], [3.0, 5.26, 43.18], [-3.72, 6.5, 42.83], [-0.41, 5.61, 42.11], [-2.73, 3.19, 42.08], [-0.74, 3.6, 41.66], [-0.74, 9.04, 40.68], [2.7, 3.18, 40.26], [5.02, 5.61, 40.24], [1.72, 6.5, 39.52], [-2.43, 5.25, 39.17], [0.28, 2.54, 37.63], [-1.0, 9.22, 37.28], [2.31, 8.33, 36.56], [-0.02, 5.9, 36.53], [1.98, 6.32, 36.11], [-3.46, 6.32, 35.13], [-0.02, 0.46, 34.71], [2.3, 2.9, 34.69], [-1.0, 3.78, 33.97], [0.29, 7.97, 33.62], [3.02, 5.29, 32.05], [-3.8, 6.62, 31.65], [-0.4, 5.59, 31.05], [-2.86, 3.25, 31.14], [-0.88, 3.6, 30.61], [-1.97, 8.81, 29.07], [1.87, 3.23, 27.73], [4.65, 5.07, 28.83], [1.33, 7.03, 28.37], [-2.46, 5.26, 28.18]], "relaxed_positions_A": [[0.78, 1.96, 7.41], [-2.64, 8.17, 7.8], [0.26, 5.88, 8.08], [-1.35, 6.32, 8.89], [1.36, 4.58, 8.8], [0.1, 2.78, 9.73], [2.73, 5.41, 9.75], [3.63, 4.01, 10.57], [-3.62, 6.72, 10.71], [-0.02, 5.44, 11.54], [-2.71, 8.12, 11.53], [1.35, 3.63, 12.38], [-1.37, 7.22, 12.45], [2.72, 5.44, 13.29], [0.0, 2.72, 13.29], [0.93, 1.36, 14.18], [-0.93, 9.51, 14.18], [-2.72, 8.15, 15.06], [0.0, 5.44, 15.06], [-1.36, 6.36, 15.94], [1.36, 4.51, 15.94], [0.0, 2.72, 16.83], [2.72, 5.44, 16.83], [3.65, 4.08, 17.71], [-3.65, 6.79, 17.71], [0.0, 5.44, 18.59], [-2.72, 8.15, 18.59], [1.36, 3.65, 19.48], [-1.36, 7.22, 19.48], [2.72, 5.44, 20.36], [0.0, 2.72, 20.36], [0.9, 1.39, 21.34], [-0.95, 9.54, 21.15], [2.76, 2.76, 22.09], [-0.05, 5.44, 22.13], [-1.47, 6.38, 22.89], [1.25, 4.53, 23.16], [0.11, 2.53, 23.76], [2.73, 5.36, 23.95], [3.62, 3.97, 24.81], [-3.64, 6.71, 24.93], [5.25, 5.52, 25.97], [-2.36, 7.85, 25.73], [-0.85, 7.04, 26.19], [0.78, 7.4, 7.41], [-2.64, 2.73, 7.8], [0.26, 0.45, 8.08], [4.09, 6.32, 8.89], [-4.08, 4.58, 8.8], [0.1, 8.22, 9.73], [-2.7, 5.41, 9.75], [-1.8, 4.01, 10.57], [1.81, 6.72, 10.71], [5.41, 5.44, 11.54], [2.73, 8.12, 11.53], [1.35, 9.07, 12.38], [-1.37, 1.78, 12.45], [-2.72, 5.44, 13.29], [0.0, 8.15, 13.29], [0.93, 6.79, 14.18], [-0.93, 4.08, 14.18], [2.72, 8.15, 15.06], [0.0, 0.0, 15.06], [4.08, 6.36, 15.94], [-4.08, 4.51, 15.94], [0.0, 8.15, 16.83], [-2.72, 5.44, 16.83], [-1.79, 4.08, 17.71], [1.79, 6.79, 17.71], [0.0, 0.0, 18.59], [2.72, 8.15, 18.59], [1.36, 9.08, 19.48], [-1.36, 1.79, 19.48], [-2.72, 5.44, 20.36], [0.0, 8.15, 20.36], [0.92, 6.79, 21.28], [-0.93, 4.08, 21.21], [-2.73, 2.75, 22.16], [5.39, 5.39, 22.12], [3.99, 6.29, 22.97], [-4.17, 4.49, 23.04], [0.03, 8.0, 24.06], [-2.79, 5.45, 23.85], [-1.82, 4.02, 24.5], [1.93, 6.77, 24.93], [0.09, 5.09, 25.57], [-2.21, 2.52, 25.45], [-0.71, 2.23, 26.29], [0.14, 2.67, 48.54], [-0.95, 9.16, 48.34], [2.3, 8.31, 47.64], [-0.06, 5.93, 47.6], [1.95, 6.3, 47.2], [-3.51, 6.32, 46.2], [-0.09, 0.5, 45.79], [2.31, 2.89, 45.76], [-1.05, 3.84, 45.0], [0.3, 7.96, 44.69], [2.97, 5.27, 43.14], [-3.75, 6.52, 42.78], [-0.44, 5.63, 42.06], [-2.77, 3.2, 42.03], [-0.77, 3.62, 41.62], [-0.77, 9.06, 40.64], [2.67, 3.19, 40.21], [4.99, 5.63, 40.19], [1.69, 6.51, 39.47], [-2.46, 5.27, 39.12], [0.25, 2.55, 37.59], [-1.03, 9.23, 37.23], [2.27, 8.34, 36.51], [-0.05, 5.92, 36.48], [1.95, 6.34, 36.07], [-3.49, 6.34, 35.09], [-0.05, 0.48, 34.66], [2.27, 2.91, 34.64], [-1.03, 3.8, 33.92], [0.25, 7.98, 33.57], [3.03, 5.33, 31.93], [-3.81, 6.67, 31.54], [-0.41, 5.55, 31.05], [-2.91, 3.29, 31.15], [-0.93, 3.59, 30.58], [-1.97, 8.81, 29.05], [1.84, 3.24, 27.74], [4.64, 5.07, 28.79], [1.33, 7.03, 28.34], [-2.46, 5.28, 28.13]], "largest_force_eV_per_A": 0.046}, "notes_on_the_results": {"warnings": ["CaGeN₂'s bare levels, and so the dipole, are those of its partly filled plane, and may be far from a real surface's. So may the line-up, where the crystals hardly bond.", "The joined cell has rearranged, moving an atom of S in Cs₂S₃ by 1.6 Å, and another search could end elsewhere."]}, "run_times": ["structure search with the learned potential PET-MAD and D3 (128 atoms): 382 s on 16 vCPUs (AMD EPYC).", "r²SCAN+rVV10 potentials and edges of a bulk crystal in our DFT code, 2 runs (8 to 10 atoms): 5 to 7 s each on 16 vCPUs (AMD EPYC).", "HSE06 band edges of a bulk crystal in our DFT code, 2 runs (8 to 10 atoms): 9 to 14 s each on 16 vCPUs (AMD EPYC, Intel Xeon).", "r²SCAN+rVV10 relaxation of a slab in our DFT code, 3 runs (40 to 128 atoms): 26 to 329 s each on 16 vCPUs (AMD EPYC).", "r²SCAN+rVV10 single point of a slab in our DFT code, 3 runs (40 to 128 atoms): 21 to 215 s each on 16 vCPUs (AMD EPYC, Intel Xeon)."]}